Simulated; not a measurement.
{"material": "P-1 In₄Sn₃O₁₂(01-1) on P6₃/mmc MoTe₂(0001)", "family": "junctions of semiconductors and insulators", "design": {"substrate": "MoTe2", "film": "In4Sn3O12", "fit": 1}, "method": "One abrupt interface between two stoichiometric slabs in vacuum, at 0 K, with the film strained to the substrate. Indices are on the axes of each space group's standard setting. Each crystal was relaxed beforehand in r²SCAN+rVV10 in VASP. The learned potential PET-MAD ranked its faces and endings, and with D3 chose the arrangement, and but for magnetic metals and some other magnets set the film's thinning and inner displacements and each slab's far face, which DFT holds as they are. r²SCAN+rVV10 in our DFT code (PAW, 480 eV, dipole correction) relaxed up to 6 Å on each side of the interface, and the same atoms of each slab alone, for up to three pairs of endings. The values are those of the pair with the highest work of separation less the cost of its two cuts, which is the potential's less what the bare slabs gain in DFT. Band edges are those of the unstrained bulk crystals in HSE06, plus any spin–orbit shift from r²SCAN in VASP, lined up by the atoms' potentials in each slab's middle, and followed to the interface along any field there.", "check_against_measurements": {"summary": "The valence offsets were compared with published measurements on 103 pairs, whatever face was measured, and the conduction offsets on 40, many of them derived from measured gaps. They were 0.91 and 0.93 eV off (root mean square). Half of the valence offsets were within 0.38 eV, but 19 missed by over 1 eV, and the worst by 3.9 eV. Sorted afterwards, those with a face that is said to be made neutral by a partly filled plane, or with a warning of a field, did no better than predicting no change, and those with a gap of over 6 eV were about 1.2 eV off. The work and the dipole are unchecked. About a fifth of the library was added after this comparison: most of its magnets, ordered alloys and semimetals, every crystal of over 24 atoms, and those with Pr, Nd or a noble gas.", "properties": {"valence offset": {"bar": "missed, with a mean error in a change of 0.92 eV, against a bar of 0.35 and 1.76 for predicting no change", "least_change_taken_as_resolved": "0.95 eV"}, "conduction offset": {"bar": "missed, with a mean error in a change of 0.70 eV, against a bar of 0.35 and 1.42 for predicting no change", "least_change_taken_as_resolved": "0.95 eV"}}}, "warnings": ["Only those faces of In₄Sn₃O₁₂ that have small cells were tried, so it may have one of lower energy.", "In₄Sn₃O₁₂ is an ordered cell, which stands for a crystal whose mixed atoms are usually disordered.", "Nothing tests how far the two crystals would react in time, or whether this interface could be grown. Other faces, endings or oxygen contents can give very different values."], "caution": "Some of these results are doubtful; see the notes after them.", "substrate": {"formula": "MoTe2", "space_group": "P6_3/mmc", "lattice_lengths_A": [3.546, 3.546, 14.239], "face": "(0001)", "cells_in_the_ending": 1, "outer_planes_before_relaxing": "Te, Mo at 1.8 Å", "on_the_relaxed_bare_face": "each element's outermost atom lies at a depth of 0.0 Å for Te and 1.8 Å for Mo", "hse06_gap_eV": 1.21, "r2scan_rvv10_gap_without_spin_orbit_coupling_eV": 0.9, "spin_orbit_coupling_included": true, "bare_ionisation_energy_eV": 5.14, "bare_electron_affinity_eV": 3.93}, "film": {"formula": "In4Sn3O12", "space_group": "P-1", "lattice_lengths_A": [6.178, 6.266, 12.492], "face": "(01-1)", "cells_in_the_ending": 1, "outer_planes_before_relaxing": "O₄, O₂ at 0.6 Å, InSn₃ at 0.9 Å, In₃O at 1.2 Å", "on_the_relaxed_bare_face": "each element's outermost atom lies at a depth of 0.0 Å for O, 0.8 Å for In and 1.1 Å for Sn", "note": "The lattice lengths are the unstrained crystal's, and the bare levels the strained film's.", "hse06_gap_eV": 2.78, "r2scan_rvv10_gap_without_spin_orbit_coupling_eV": 1.78, "spin_orbit_coupling_included": true, "bare_ionisation_energy_eV": 8.26, "bare_electron_affinity_eV": 5.48}, "fit": "1 cell of In₄Sn₃O₁₂(01-1) on 7 of MoTe₂(0001), with [100] along [1-100], in 76.2 Å² and 236 atoms; the film is strained by −0.6% and −1.9% in the plane and +1.5% along its normal", "values": {"valence_offset_eV": -2.53, "conduction_offset_eV": -0.95, "work_of_separation_J_per_m2": 0.56, "shortest_distance_across_A": 3.14, "interface_dipole_eV": 0.59, "alignment": "staggered (type II), with the lower conduction edge in In₄Sn₃O₁₂ and the higher valence edge in MoTe₂"}, "standard_errors": {"valence_offset_eV": 0.23, "conduction_offset_eV": 0.23, "interface_dipole_eV": 0.21, "shortest_distance_across_A": 0.02}, "definitions": {"valence_offset_eV": "The film's valence edge less the substrate's.", "conduction_offset_eV": "The film's conduction edge less the substrate's.", "work_of_separation_J_per_m2": "The energy to part the interface into two relaxed slabs, with the film still strained.", "shortest_distance_across_A": "The shortest distance between an atom of the substrate and one of the film.", "interface_dipole_eV": "How far joining raises the film's levels against the substrate's, from where a common vacuum level puts them.", "standard_errors": "Rough allowances for tied endings, a field in a slab, charge in r²SCAN's bands or a semimetal's gap on the k-mesh. They aren't statistical, and leave out the method's own error."}, "search": ["the learned potential PET-MAD, with D3's dispersion, relaxed 32 placings of 2 pairs of endings, and has a work of separation of 0.59 J/m² for this one", "MoTe₂ ends, before relaxing and in one cell of its face, in Te, Mo at 1.8 Å", "In₄Sn₃O₁₂ ends, before relaxing and in one cell of its face, in O₄, O₂ at 0.6 Å, InSn₃ at 0.9 Å, In₃O at 1.2 Å"], "other_endings": ["in the same DFT with In₄Sn₃O₁₂ ending in O₂, O₃ at 0.4 Å, In₃O at 0.9 Å, InSn₃ at 1.2 Å, which ranks 0.02 J/m² behind: valence offset −2.30 eV, conduction offset −0.73 eV, dipole +0.71 eV and work of separation 0.56 J/m², with a bare ionisation energy of 8.15 eV for In₄Sn₃O₁₂ and O–Te nearest across (its joined cell's furthest atom, of O, moved 0.26 Å)", "another pair of endings ties with the first, in this ranking or in the potential's alone, so its values could have come first"], "bonding": "shortest distance across 3.14 Å (O–Te, the film's atom first); contacts within 1.17 times their covalent radii and 0.7 Å of both atoms' shortest: In–Te 1.3 per nm² at 3.26 Å", "structure": {"cell_A": [[0.0, 6.142, 0.0], [-12.41, -3.071, 0.0], [0.0, 0.0, 64.0]], "symbols": "Te Mo Te Te Mo Te Te Mo Te Te Mo Te Te Mo Te Te Mo Te Te Mo Te Te Mo Te Te Mo Te Te Mo Te Te Mo Te Te Mo Te Te Mo Te Te Mo Te Te Mo Te Te Mo Te Te Mo Te Te Mo Te Te Mo Te Te Mo Te Te Mo Te Te Mo Te Te Mo Te Te Mo Te Te Mo Te Te Mo Te Te Mo Te Te Mo Te O O O O O O In Sn Sn Sn In In In O O O O O O O O O O O O In In In Sn Sn Sn In O O O O O O O O O O O O In Sn Sn Sn In In In O O O O O O O O O O O O In In In Sn Sn Sn In O O O O O O O O O O O O In Sn Sn Sn In In In O O O O O O O O O O O O In In In Sn Sn Sn In O O O O O O O O O O O O In Sn Sn Sn In In In O O O O O O O O O O O O In In In Sn Sn Sn In O O O O O O", "substrate_atoms": 84, "positions_from_the_learned_potential_A": [[-8.87, 1.02, 6.82], [-10.64, 2.05, 8.61], [-8.87, 1.02, 10.41], [-10.64, 2.05, 13.88], [-8.86, 1.02, 15.68], [-10.64, 2.05, 17.47], [-8.86, 1.02, 21.0], [-10.64, 2.05, 22.8], [-8.86, 1.02, 24.59], [-10.63, 2.05, 28.06], [-8.87, 1.04, 29.87], [-10.65, 2.06, 31.65], [-5.32, 1.02, 6.82], [-7.1, 2.05, 8.61], [-5.32, 1.02, 10.41], [-7.09, 2.05, 13.88], [-5.32, 1.02, 15.68], [-7.09, 2.05, 17.47], [-5.32, 1.02, 21.0], [-7.09, 2.05, 22.8], [-5.32, 1.02, 24.59], [-7.09, 2.06, 28.09], [-5.32, 1.03, 29.89], [-7.1, 2.06, 31.67], [-7.1, 4.09, 6.82], [-8.87, -1.02, 8.61], [-7.1, 4.09, 10.41], [-8.86, -1.02, 13.88], [-7.09, 4.09, 15.68], [-8.86, -1.02, 17.47], [-7.09, 4.09, 21.0], [-8.86, -1.02, 22.8], [-7.09, 4.09, 24.59], [-8.85, -1.01, 28.08], [-7.08, 4.11, 29.88], [-8.88, -1.01, 31.65], [-1.78, 1.02, 6.82], [-3.55, 2.05, 8.61], [-1.78, 1.02, 10.41], [-3.55, 2.05, 13.88], [-1.77, 1.02, 15.68], [-3.55, 2.05, 17.47], [-1.77, 1.02, 21.0], [-3.55, 2.05, 22.8], [-1.77, 1.02, 24.59], [-3.56, 2.06, 28.09], [-1.78, 1.03, 29.87], [-3.54, 2.06, 31.66], [-3.55, 4.09, 6.82], [-5.33, -1.02, 8.61], [-3.55, 4.09, 10.41], [-5.32, -1.02, 13.88], [-3.55, 4.09, 15.68], [-5.32, -1.02, 17.47], [-3.55, 4.09, 21.0], [-5.32, -1.02, 22.8], [-3.55, 4.09, 24.59], [-5.32, -1.01, 28.09], [-3.55, 4.11, 29.88], [-5.31, -1.01, 31.69], [-10.64, -2.05, 6.82], [-0.01, 2.05, 8.61], [-10.64, -2.05, 10.41], [0.0, 2.05, 13.88], [-10.64, -2.05, 15.68], [0.0, 2.05, 17.47], [-10.64, -2.05, 21.0], [0.0, 2.05, 22.8], [-10.64, -2.05, 24.59], [-0.01, 2.05, 28.06], [-10.64, -2.04, 29.85], [-12.4, -1.02, 31.63], [-0.0, 4.09, 6.82], [-1.78, 5.12, 8.61], [-0.01, 4.09, 10.41], [-1.77, 5.12, 13.88], [0.0, 4.09, 15.68], [-1.77, 5.12, 17.47], [0.0, 4.09, 21.0], [-1.77, 5.12, 22.8], [0.0, 4.09, 24.59], [-1.78, 5.13, 28.08], [-12.41, 1.03, 29.86], [-1.76, 5.12, 31.66], [-0.12, 0.11, 57.18], [-1.76, 3.18, 56.98], [-10.98, 0.01, 56.75], [-3.81, -0.08, 56.9], [-6.78, -0.17, 56.66], [-5.4, 3.15, 56.69], [-1.91, 1.07, 56.37], [-11.09, -1.94, 56.14], [-5.27, 1.11, 56.12], [-7.13, 4.06, 56.08], [-3.43, 4.09, 56.08], [-9.1, 0.7, 56.01], [-0.16, 4.3, 56.09], [-9.04, -1.49, 56.26], [-7.58, 2.12, 55.64], [-10.58, 2.35, 55.46], [-3.52, 1.98, 55.29], [-0.32, 1.68, 55.05], [-1.81, 5.32, 55.08], [-5.57, 0.85, 54.13], [-7.1, 4.34, 54.07], [-3.91, 4.24, 53.9], [-9.07, 0.68, 53.84], [-12.23, 0.94, 53.74], [-10.56, -1.71, 53.57], [-7.23, 1.91, 53.39], [-10.68, 2.25, 53.28], [-3.88, 2.15, 53.19], [-0.09, 2.11, 53.1], [-1.97, 4.96, 53.08], [-8.72, -1.1, 52.94], [-5.39, -0.96, 52.84], [-1.95, 2.9, 52.73], [-0.48, 0.16, 52.56], [-3.46, 0.25, 52.36], [-8.67, 3.02, 52.32], [-5.68, 2.84, 52.19], [-7.14, 0.02, 52.1], [-10.78, 1.99, 51.16], [-12.25, -0.79, 51.07], [-9.28, -0.99, 50.95], [-2.02, 4.87, 50.89], [-4.97, -1.18, 50.67], [-3.57, 2.24, 50.47], [-0.08, 6.09, 50.39], [-9.19, 3.14, 50.28], [-3.48, 0.17, 50.22], [-5.43, 3.04, 50.14], [-1.62, 2.99, 50.04], [-7.3, -0.2, 50.01], [-10.71, 0.13, 49.88], [-7.32, 3.79, 49.81], [-5.75, 1.14, 49.54], [-8.82, 1.32, 49.47], [-1.61, 0.91, 49.38], [-10.84, -2.36, 49.17], [-0.01, 4.25, 49.06], [-3.69, -0.15, 48.2], [-5.27, 3.39, 48.1], [-2.09, 3.19, 47.88], [-7.29, -0.28, 47.8], [-10.36, -0.11, 47.72], [-8.79, 3.38, 47.45], [-5.39, 0.9, 47.39], [-8.81, 1.23, 47.26], [-2.07, 1.11, 47.23], [-10.67, -2.01, 47.12], [-0.22, 3.93, 47.05], [-6.91, 4.03, 46.99], [-3.61, 4.16, 46.88], [-0.12, 1.86, 46.8], [-11.13, 2.21, 46.6], [-1.67, 5.37, 46.38], [-6.82, 2.02, 46.32], [-3.86, 1.83, 46.2], [-5.33, -0.96, 46.11], [-8.97, 0.99, 45.16], [-10.44, -1.8, 45.07], [-7.47, 4.15, 44.96], [-0.22, 3.87, 44.9], [-3.17, 3.96, 44.68], [-1.76, 1.24, 44.48], [-10.69, 2.01, 44.4], [-7.39, 2.13, 44.29], [-1.67, 5.3, 44.23], [-3.63, 2.04, 44.15], [-12.22, -1.08, 44.04], [-5.49, -1.2, 44.01], [-8.91, -0.87, 43.88], [-5.51, 2.79, 43.82], [-3.94, 0.13, 43.55], [-7.01, 0.31, 43.47], [-12.21, 2.98, 43.39], [-9.03, 2.78, 43.18], [-10.61, 0.17, 43.07], [-1.88, 4.99, 42.21], [-3.46, 2.39, 42.1], [-0.29, 2.19, 41.89], [-5.48, -1.29, 41.8], [-8.55, -1.11, 41.73], [-6.98, 2.38, 41.46], [-3.59, -0.1, 41.39], [-7.0, 0.22, 41.27], [-0.27, 0.11, 41.24], [-8.87, 3.12, 41.13], [-10.82, -0.14, 41.05], [-5.1, 3.03, 40.99], [-1.81, 3.15, 40.88], [-10.73, -2.22, 40.8], [-9.33, 1.2, 40.6], [-12.28, 1.29, 40.38], [-5.02, 1.02, 40.32], [-2.05, 0.82, 40.2], [-3.52, 4.18, 40.12], [-7.15, -0.0, 39.17], [-8.61, 3.32, 39.08], [-5.62, 3.15, 38.93], [-10.84, -0.23, 38.91], [-1.41, 2.94, 38.7], [-12.36, -2.89, 38.52], [-8.89, 1.0, 38.45], [-5.58, 1.12, 38.32], [-12.3, 1.19, 38.23], [-1.8, 0.99, 38.19], [-10.42, -2.13, 38.11], [-3.66, 3.93, 38.0], [-7.07, 4.26, 37.89], [-3.74, 1.73, 37.62], [-2.12, 5.24, 37.53], [-5.25, -0.65, 37.39], [-10.39, 1.92, 37.38], [-7.2, 1.84, 37.18], [-8.74, -0.81, 37.14], [-0.08, 3.93, 36.22], [-1.56, 1.36, 36.22], [-10.8, -1.95, 36.01], [-3.75, 3.83, 35.81], [-6.78, 4.06, 35.59], [-5.28, 1.49, 34.99], [-1.75, 4.98, 35.29], [-5.21, -0.71, 35.21], [-10.88, 2.08, 35.24], [-7.19, 2.1, 35.17], [-9.03, -1.09, 35.17], [-3.25, 1.96, 35.23], [-12.39, -1.03, 34.96], [-8.94, 3.0, 34.57], [-7.58, 0.22, 34.56], [-10.5, 0.11, 34.37], [-3.3, 0.03, 34.51], [-0.13, 6.03, 34.26], [-1.79, 2.99, 34.14]], "relaxed_positions_A": [[-8.87, 1.02, 6.82], [-10.64, 2.05, 8.61], [-8.87, 1.02, 10.41], [-10.64, 2.05, 13.88], [-8.86, 1.02, 15.68], [-10.64, 2.05, 17.47], [-8.86, 1.02, 21.0], [-10.64, 2.05, 22.8], [-8.86, 1.02, 24.59], [-10.63, 2.04, 28.09], [-8.87, 1.03, 29.92], [-10.65, 2.06, 31.69], [-5.32, 1.02, 6.82], [-7.1, 2.05, 8.61], [-5.32, 1.02, 10.41], [-7.09, 2.05, 13.88], [-5.32, 1.02, 15.68], [-7.09, 2.05, 17.47], [-5.32, 1.02, 21.0], [-7.09, 2.05, 22.8], [-5.32, 1.02, 24.59], [-7.09, 2.06, 28.13], [-5.33, 1.02, 29.93], [-7.09, 2.06, 31.7], [-7.1, 4.09, 6.82], [-8.87, -1.02, 8.61], [-7.1, 4.09, 10.41], [-8.86, -1.02, 13.88], [-7.09, 4.09, 15.68], [-8.86, -1.02, 17.47], [-7.09, 4.09, 21.0], [-8.86, -1.02, 22.8], [-7.09, 4.09, 24.59], [-8.85, -1.01, 28.11], [-7.08, 4.11, 29.92], [-8.88, -1.03, 31.68], [-1.78, 1.02, 6.82], [-3.55, 2.05, 8.61], [-1.78, 1.02, 10.41], [-3.55, 2.05, 13.88], [-1.77, 1.02, 15.68], [-3.55, 2.05, 17.47], [-1.77, 1.02, 21.0], [-3.55, 2.05, 22.8], [-1.77, 1.02, 24.59], [-3.56, 2.05, 28.12], [-1.78, 1.02, 29.9], [-3.55, 2.05, 31.69], [-3.55, 4.09, 6.82], [-5.33, -1.02, 8.61], [-3.55, 4.09, 10.41], [-5.32, -1.02, 13.88], [-3.55, 4.09, 15.68], [-5.32, -1.02, 17.47], [-3.55, 4.09, 21.0], [-5.32, -1.02, 22.8], [-3.55, 4.09, 24.59], [-5.32, -1.01, 28.12], [-3.55, 4.1, 29.91], [-5.31, -1.02, 31.73], [-10.64, -2.05, 6.82], [-0.01, 2.05, 8.61], [-10.64, -2.05, 10.41], [0.0, 2.05, 13.88], [-10.64, -2.05, 15.68], [0.0, 2.05, 17.47], [-10.64, -2.05, 21.0], [0.0, 2.05, 22.8], [-10.64, -2.05, 24.59], [-0.01, 2.05, 28.1], [-10.63, -2.06, 29.88], [-12.4, -1.02, 31.65], [-0.0, 4.09, 6.82], [-1.78, 5.12, 8.61], [-0.01, 4.09, 10.41], [-1.77, 5.12, 13.88], [0.0, 4.09, 15.68], [-1.77, 5.12, 17.47], [0.0, 4.09, 21.0], [-1.77, 5.12, 22.8], [0.0, 4.09, 24.59], [-1.78, 5.12, 28.1], [-12.41, 1.04, 29.89], [-1.76, 5.12, 31.69], [-0.12, 0.11, 57.14], [-1.76, 3.18, 56.94], [-10.98, 0.01, 56.71], [-3.81, -0.08, 56.87], [-6.79, -0.17, 56.63], [-5.41, 3.15, 56.65], [-1.91, 1.07, 56.34], [-11.09, -1.94, 56.1], [-5.27, 1.11, 56.09], [-7.13, 4.06, 56.05], [-3.43, 4.09, 56.05], [-9.1, 0.7, 55.97], [-0.16, 4.3, 56.05], [-9.04, -1.49, 56.22], [-7.58, 2.12, 55.6], [-10.58, 2.35, 55.42], [-3.52, 1.98, 55.25], [-0.32, 1.68, 55.01], [-1.82, 5.32, 55.04], [-5.57, 0.84, 54.09], [-7.1, 4.34, 54.03], [-3.91, 4.24, 53.87], [-9.07, 0.68, 53.8], [-12.23, 0.94, 53.7], [-10.56, -1.71, 53.54], [-7.24, 1.91, 53.35], [-10.68, 2.25, 53.25], [-3.88, 2.15, 53.16], [-0.09, 2.11, 53.07], [-1.98, 4.96, 53.04], [-8.72, -1.1, 52.9], [-5.4, -0.97, 52.8], [-1.96, 2.9, 52.69], [-0.49, 0.16, 52.52], [-3.47, 0.25, 52.33], [-8.67, 3.02, 52.29], [-5.68, 2.84, 52.15], [-7.15, 0.02, 52.06], [-10.78, 1.99, 51.12], [-12.25, -0.8, 51.03], [-9.28, -0.99, 50.91], [-2.03, 4.87, 50.85], [-4.98, -1.18, 50.63], [-3.57, 2.24, 50.43], [-0.09, 6.09, 50.36], [-9.2, 3.14, 50.24], [-3.48, 0.16, 50.19], [-5.44, 3.04, 50.11], [-1.62, 2.99, 50.0], [-7.3, -0.2, 49.97], [-10.72, 0.13, 49.84], [-7.32, 3.79, 49.78], [-5.75, 1.14, 49.5], [-8.82, 1.31, 49.43], [-1.61, 0.91, 49.35], [-10.84, -2.36, 49.13], [-0.01, 4.25, 49.03], [-3.69, -0.15, 48.17], [-5.27, 3.39, 48.06], [-2.1, 3.19, 47.85], [-7.29, -0.28, 47.76], [-10.36, -0.11, 47.69], [-8.79, 3.38, 47.41], [-5.4, 0.9, 47.35], [-8.81, 1.23, 47.22], [-2.08, 1.11, 47.19], [-10.68, -2.01, 47.08], [-0.22, 3.93, 47.01], [-6.92, 4.03, 46.95], [-3.62, 4.16, 46.84], [-0.13, 1.86, 46.76], [-11.14, 2.21, 46.56], [-1.68, 5.37, 46.34], [-6.83, 2.02, 46.28], [-3.86, 1.83, 46.16], [-5.33, -0.96, 46.07], [-8.98, 0.99, 45.13], [-10.44, -1.8, 45.04], [-7.48, 4.14, 44.92], [-0.22, 3.87, 44.86], [-3.17, 3.96, 44.64], [-1.77, 1.24, 44.44], [-10.69, 2.01, 44.36], [-7.39, 2.13, 44.25], [-1.68, 5.3, 44.19], [-3.63, 2.04, 44.11], [-12.23, -1.08, 44.01], [-5.5, -1.2, 43.98], [-8.91, -0.87, 43.85], [-5.52, 2.79, 43.78], [-3.95, 0.13, 43.51], [-7.02, 0.31, 43.44], [-12.21, 2.97, 43.35], [-9.03, 2.77, 43.14], [-10.62, 0.17, 43.03], [-1.88, 4.99, 42.17], [-3.46, 2.38, 42.07], [-0.29, 2.19, 41.85], [-5.48, -1.29, 41.77], [-8.56, -1.11, 41.69], [-6.98, 2.37, 41.42], [-3.59, -0.11, 41.36], [-7.01, 0.22, 41.23], [-0.27, 0.11, 41.2], [-8.87, 3.12, 41.09], [-10.82, -0.14, 41.02], [-5.11, 3.03, 40.96], [-1.81, 3.15, 40.85], [-10.73, -2.22, 40.76], [-9.33, 1.2, 40.57], [-12.28, 1.29, 40.35], [-5.02, 1.02, 40.28], [-2.05, 0.82, 40.17], [-3.52, 4.17, 40.08], [-7.15, -0.0, 39.14], [-8.61, 3.33, 39.05], [-5.64, 3.15, 38.91], [-10.84, -0.23, 38.89], [-1.4, 2.93, 38.68], [-12.36, -2.88, 38.5], [-8.89, 0.99, 38.4], [-5.59, 1.13, 38.28], [-12.31, 1.2, 38.19], [-1.81, 0.99, 38.15], [-10.42, -2.13, 38.07], [-3.67, 3.94, 37.96], [-7.07, 4.26, 37.83], [-3.74, 1.73, 37.65], [-2.11, 5.24, 37.51], [-5.24, -0.65, 37.36], [-10.39, 1.92, 37.36], [-7.2, 1.84, 37.15], [-8.74, -0.82, 37.11], [-0.08, 3.92, 36.19], [-1.57, 1.4, 36.2], [-10.81, -1.94, 35.98], [-3.74, 3.82, 35.79], [-6.74, 4.04, 35.57], [-5.27, 1.49, 34.99], [-1.75, 4.96, 35.25], [-5.21, -0.71, 35.16], [-10.88, 2.09, 35.21], [-7.17, 2.1, 35.12], [-9.05, -1.09, 35.13], [-3.24, 1.96, 35.15], [-12.4, -1.03, 34.91], [-8.94, 3.01, 34.59], [-7.57, 0.2, 34.57], [-10.51, 0.12, 34.36], [-3.3, 0.03, 34.49], [-0.14, 6.04, 34.26], [-1.78, 3.0, 34.11]], "largest_force_eV_per_A": 0.075}, "notes_on_the_results": {"warnings": ["In r²SCAN's narrower gaps the two crystals' bands overlap, so charge that passes between them may make the offsets too small."]}, "run_times": ["structure search with the learned potential PET-MAD and D3 (236 atoms): 1,197 s on 16 vCPUs (AMD EPYC).", "r²SCAN+rVV10 potentials and edges of a bulk crystal in our DFT code, 2 runs (6 to 38 atoms): 4 to 14 s each on 16 vCPUs (AMD EPYC).", "HSE06 band edges of a bulk crystal in our DFT code (6 atoms): 31 s on 16 vCPUs (Intel Xeon).", "HSE06 band edges of a bulk crystal in our DFT code (38 atoms): 17 s on 60 vCPUs (AMD EPYC).", "r²SCAN+rVV10 relaxation of a slab in our DFT code, 5 runs (84 to 236 atoms): 70 to 2,623 s each on 16 vCPUs (AMD EPYC).", "r²SCAN+rVV10 single point of a slab in our DFT code, 5 runs (84 to 236 atoms): 67 to 865 s each on 16 vCPUs (AMD EPYC, Intel Xeon)."]}